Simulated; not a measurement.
{"formula": "Mg3VNi2", "space_group": "Fd-3m", "property": "a calculation that gave no result", "of": {"calculation": "magnetocrystalline anisotropy", "settings": {"functional": "r2SCAN", "self-consistent": false}}, "method": {"name": "magnetocrystalline anisotropy, for the crystal as relaxed in r²SCAN", "program": "dft"}, "notes": ["The remaining notes are on the crystal's structure and ground state.", "r²SCAN can give a metal moments that are too large, or that the real one lacks, and can choose the wrong order."], "structure": {"origin_choice": 2, "cell": {"a": 11.411}, "sites": [["Mg", "48f", 0.4303, 0.125, 0.125], ["V", "16c", 0, 0, 0], ["Ni", "32e", 0.2034, 0.2034, 0.2034]], "relaxed_in": "r²SCAN", "starting_structure": "a guess, made by putting other elements into another crystal's structure, and relaxing or resizing it with learned potentials"}, "ground_state": {"method": "r²SCAN", "program": "dft", "energy_above_hull_meV_per_atom": 0, "magnetic_order": "antiferromagnetic"}, "notes_on_the_results": {"notes": ["The anisotropy is not settled, since the spins' response to spin–orbit coupling comes out unstable. An unstable response may be the method's fault, or the calculated collinear order may be no minimum."]}, "run_times": {"this_calculation": ["r²SCAN single point with force-theorem magnetic anisotropy, stopped by an error, 3 runs (24 atoms, 5×5×5 k-mesh, spin-polarised): 2.0 to 7.5 min each on 16 vCPUs, summing to 15 min."]}}